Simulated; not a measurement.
{"property": "how strain changes a point defect's energies", "host": "β-Ga2O3", "formula": "Ga2O3", "defect": "Cl on a site of O paired with N on a site of O", "symbol": "Cl_O–N_O", "method": "Plane-wave PAW DFT, in a supercell of 170 sites with one k-point away from Γ, Gaussian smearing of 0.01 eV and no symmetry, at 0 K and without vibrations, dispersion or spin–orbit coupling. Each charge starts from its own lowest site, structure and spin, which a search of many sites, rebonded shapes and random moves had found in r²SCAN and HSE06, without strain and with an older build. HSE06 relaxed the atoms to 0.005 eV/Å without strain, and to 0.01 at each strain of the series. DD-r²SCAN and r²SCAN each moved the atoms again, without strain. Each method has its own lattice and elastic constants, and its cutoff's middle is 510 eV in HSE06, 570 eV in DD-r²SCAN and 570 eV in r²SCAN. DD-r²SCAN is a dielectric-dependent global hybrid on r²SCAN, whose 26.5% of exact exchange is the inverse of r²SCAN's optical permittivity. G₀W₀ gives only the slope of the host's gap, on r²SCAN's orbitals and lattice and among 4×2×2 k-points, and warned that its gap or screening isn't converged. Each relaxed cell was searched for lower electronic states, with an open shell's net spin held. A strained one starts from the unstrained structure and magnetic order, so another form may come lower under strain. Dipoles come from the stress less the perfect supercell's, averaged over the defect's own symmetry. Charged formation energies have Kumagai and Oba's correction, with r²SCAN's static permittivity and its slope in the strain. Their dipoles take the band edge's own slope, in place of the program's estimated offset.", "known_error": "Against measurements, and as a share of their mean size, HSE06 missed the volumes of 12 dopants in Si, Ge, GaAs and diamond by 20% on average, the pressure shifts of 16 levels in Si, Ge, GaAs and InP by 19%, and the traceless dipoles of 6 defects in Si and diamond by 26%, with every clear sign right. Most of those levels' shifts are largely the band's own. No other host was checked, and so no oxide or nitride.", "definitions": "Strain and stress are positive in tension. The conventional cell's a lies along x and its b in the plane of x and y, and tensors are listed as xx, yy, zz, yz, xz and xy. The elastic dipole is minus the formation energy's slope in the strain, with the atoms' chemical potentials fixed. The relaxation volume is that energy's slope in the pressure, where 1 Å³ is 6.24 meV/GPa. It's the crystal's change of volume at a fixed number of sites. An atom's listed neighbours are only its nearest, and may leave out bonds that are over about a tenth longer. A charged defect's values depend on where its electrons go, and have the Fermi level tied to the valence band's top unless they name the conduction band. Where a strain splits either edge, dipoles and slopes take its mean, while the series takes the highest valence state and the lowest conduction one. Under biaxial strain the crystal is a film on the named plane with a free face, and under uniaxial stress a bar along the named direction with free sides, both by linear elasticity. The values hold only for the printed form and its copies under the host's symmetry. Any form on an unlike site or along an unlike bond wasn't strained, though it can lie close in energy and have slopes of the other sign.", "notes": ["At the charge +2: In the search this pair lay above its separated parts at every Fermi level, so it isn't bound, and would last only while they can't move.", "By the search it can also take the charge +4, at which it wasn't strained.", "All the methods share a supercell and k-point that needn't have the host's symmetry. Where an unpaired electron has nearly equal orbitals to choose from, that can pick one or turn the dipole."], "host_crystal": {"space_group": "C2/m", "a_b_c_Å": {"HSE06": [12.279, 3.042, 5.808], "DD-r²SCAN": [12.163, 3.017, 5.77], "r²SCAN": [12.256, 3.04, 5.809]}, "β_in_HSE06_degrees": 103.8, "volume_per_atom_Å3": {"HSE06": 10.53, "DD-r²SCAN": 10.28, "r²SCAN": 10.51}, "bulk_modulus_GPa": {"HSE06": 181, "DD-r²SCAN": 197, "r²SCAN": 181}, "elastic_constants_in_HSE06_GPa": {"C11": 246, "C12": 127, "C13": 135, "C15": -19, "C22": 357, "C23": 81, "C25": 14, "C33": 358, "C35": 8, "C44": 52, "C46": 18, "C55": 76, "C66": 99}, "band_gap_eV": {"HSE06": 4.19, "DD-r²SCAN": 5.74, "r²SCAN": 3.02}, "gap_under_pressure_meV_per_GPa": {"HSE06": 46.3, "DD-r²SCAN": 44.7, "r²SCAN": 45.0, "G₀W₀": 53.8}, "dipole_to_add_per_unit_charge_for_the_conduction_band_in_HSE06_eV": [8.4, 7.8, 9.0, 0.0, -0.6, 0.0]}, "states": [{"charge": 2, "net_spin_μB": 0, "structure_in_HSE06": {"point_group_within_0.1_Å": "1", "in_words": "One Cl has 1 Ga at 2.23 Å and 2 Ga at 2.39 to 2.43 Å, and lies 0.37 Å from a site of O, which in the perfect crystal has 3 neighbours at a mean 1.91 Å. One N has 1 O at 1.51 Å and 3 Ga at 1.89 to 2.05 Å, and lies 0.69 Å from a site of O, which in the perfect crystal has 3 neighbours at a mean 1.87 Å. The host's other largest moves are O by 0.63 Å and Ga by 0.56 Å.", "nearest_atoms_Å": ["Cl 0.85 -0.76 1.25", "N -0.83 0.76 -1.25", "O -0.53 0.78 -2.73", "Ga -0.02 -0.89 -0.80", "Ga 0.14 2.24 -0.34", "Ga -2.85 0.75 -0.94", "Ga 0.18 0.90 2.83", "Ga 0.18 -2.47 2.84"]}, "Bader_charges_and_volumes_in_HSE06": "Cl -0.63 e and 19.6 Å³; N -0.91 e and 10.7 Å³; the perfect host's Ga +2.01 e and 7.7 Å³; the perfect host's O -1.34 e and 12.4 Å³", "elastic_dipole_eV": {"HSE06": [18.9, 17.6, 10.8, -2.1, 1.4, 0.2], "DD-r²SCAN": [20.5, 19.0, 11.8, -2.2, 1.8, 0.4], "r²SCAN": [18.6, 17.7, 11.1, -2.0, 1.3, 0.3]}, "relaxation_volume_Å3": {"HSE06": 14.5, "DD-r²SCAN": 14.4, "r²SCAN": 14.5}, "relaxation_volume_with_the_Fermi_level_at_the_conduction_band_Å3": {"HSE06": 29.3, "DD-r²SCAN": 28.8, "r²SCAN": 28.9}, "slopes_of_the_formation_energy": {"meV_per_%_of_biaxial_strain": {"(0 0 1)": {"HSE06": -302, "DD-r²SCAN": -324, "r²SCAN": -294}}, "meV_per_%_of_strain_under_uniaxial_stress": {"[1 0 0]": {"HSE06": -108, "DD-r²SCAN": -118, "r²SCAN": -102}}}}, {"charge": 1, "net_spin_μB": 1, "structure_in_HSE06": {"point_group_within_0.04_Å": "1", "in_words": "One N has 3 Ga at 1.89 to 1.94 Å, and lies on a site of O, which in the perfect crystal has 3 neighbours at a mean 1.87 Å. One Cl has 3 Ga at 2.28 to 2.41 Å, and lies 0.39 Å from a site of O, which in the perfect crystal has 3 neighbours at a mean 1.91 Å. The host's other largest moves are Ga by 0.53 Å. The largest moments, in μB, are 0.78 on N.", "nearest_atoms_Å": ["N -1.28 -0.77 0.53", "Cl 1.26 0.77 -0.54", "Ga -2.31 0.78 0.21", "Ga -2.31 -2.33 0.23", "Ga 0.59 -0.94 1.02", "Ga 0.29 0.75 -2.59", "Ga 0.54 2.44 1.01"]}, "Bader_charges_and_volumes_in_HSE06": "N -1.17 e and 13.1 Å³; Cl -0.64 e and 19.3 Å³", "elastic_dipole_eV": {"HSE06": [11.4, 15.1, 15.1, 0.2, 0.9, 0.1], "DD-r²SCAN": [12.5, 16.3, 16.4, 0.2, 1.1, 0.1], "r²SCAN": [11.5, 15.0, 14.8, 0.1, 0.8, 0.1]}, "relaxation_volume_Å3": {"HSE06": 12.0, "DD-r²SCAN": 11.9, "r²SCAN": 11.9}, "relaxation_volume_with_the_Fermi_level_at_the_conduction_band_Å3": {"HSE06": 19.4, "DD-r²SCAN": 19.1, "r²SCAN": 19.1}, "slopes_of_the_formation_energy": {"meV_per_%_of_biaxial_strain": {"(0 0 1)": {"HSE06": -175, "DD-r²SCAN": -187, "r²SCAN": -174}}, "meV_per_%_of_strain_under_uniaxial_stress": {"[1 0 0]": {"HSE06": -25, "DD-r²SCAN": -29, "r²SCAN": -26}}}}, {"charge": 0, "net_spin_μB": 0, "structure_in_HSE06": {"point_group_within_0.1_Å": "m", "in_words": "One Cl has 1 Ga at 2.24 Å and 2 Ga at 2.44 to 2.45 Å, and lies 0.45 Å from a site of O, which in the perfect crystal has 3 neighbours at a mean 1.91 Å. One N has 4 Ga at 1.87 to 1.97 Å, and lies on a site of O, which in the perfect crystal has 4 neighbours at a mean 2.01 Å. The host's other largest moves are Ga by 0.52 Å.", "nearest_atoms_Å": ["Cl 0.43 0.00 -1.38", "N -0.41 0.00 1.39", "Ga -1.74 0.00 2.71", "Ga -0.36 1.61 0.27", "Ga -0.35 -1.62 0.28", "Ga 1.40 0.00 2.16", "Ga -0.57 0.00 -3.39"]}, "Bader_charges_and_volumes_in_HSE06": "Cl -0.66 e and 19.5 Å³; N -1.64 e and 12.6 Å³", "elastic_dipole_eV": {"HSE06": [13.1, 12.8, 16.7, 0.0, 0.0, 0.0], "DD-r²SCAN": [14.3, 14.2, 18.0, 0.0, 0.0, 0.0], "r²SCAN": [13.5, 13.1, 16.7, 0.0, 0.0, 0.0]}, "relaxation_volume_Å3": {"HSE06": 12.4, "DD-r²SCAN": 12.4, "r²SCAN": 12.6}, "slopes_of_the_formation_energy": {"meV_per_%_of_biaxial_strain": {"(0 0 1)": {"HSE06": -158, "DD-r²SCAN": -172, "r²SCAN": -161}}, "meV_per_%_of_strain_under_uniaxial_stress": {"[1 0 0]": {"HSE06": -40, "DD-r²SCAN": -44, "r²SCAN": -42}}}}], "levels": [{"transition": "(+2/+1)", "notes": ["These charges' lowest forms are different centres, on unlike sites, along unlike axes or with their parts exchanged. So this level and its shifts hold only if the defect can move from one to the other."], "above_the_valence_band_eV": {"HSE06": 1.32, "DD-r²SCAN": 1.68, "r²SCAN": 0.23}, "growth_of_its_distance_from_the_valence_band_meV_per_GPa": {"HSE06": -16, "DD-r²SCAN": -16, "r²SCAN": -16}, "growth_of_its_distance_from_the_conduction_band_meV_per_GPa": {"HSE06": 62, "DD-r²SCAN": 60, "r²SCAN": 61}}, {"transition": "(+1/0)", "notes": ["These charges' lowest forms are different centres, on unlike sites, along unlike axes or with their parts exchanged. So this level and its shifts hold only if the defect can move from one to the other."], "above_the_valence_band_eV": {"HSE06": 1.85, "DD-r²SCAN": 2.71, "r²SCAN": 1.09}, "growth_of_its_distance_from_the_valence_band_meV_per_GPa": {"HSE06": 3, "DD-r²SCAN": 3, "r²SCAN": 4}, "growth_of_its_distance_from_the_conduction_band_meV_per_GPa": {"HSE06": 43, "DD-r²SCAN": 42, "r²SCAN": 41}}], "agreement_of_the_methods": "Each of the defect's volumes and slopes has 3 methods. Of the 15 that aren't close to zero, they agree on every sign, and their range is a median 6% of the largest size. They agree on the order of the charges' volumes.", "series_in_HSE06": {"hydrostatic_pressure": {"volume_change_%": [-1.5, 0.0, 1.5], "pressure_GPa": [2.8, 0.0, -2.63], "band_gap_eV": [4.316, 4.19, 4.065], "charge_+2": {"change_in_formation_energy_meV": [248, 0, -242], "the_same_at_the_conduction_band_meV": [499, 0, -493], "mean_distance_from_Cl_to_its_3_nearest_Ga_Å": [2.338, 2.351, 2.364], "mean_distance_from_N_to_its_1_nearest_O_Å": [1.505, 1.507, 1.508]}, "charge_+1": {"change_in_formation_energy_meV": [205, 0, -201], "the_same_at_the_conduction_band_meV": [331, 0, -326], "mean_distance_from_N_to_its_3_nearest_Ga_Å": [1.899, 1.908, 1.917], "mean_distance_from_Cl_to_its_3_nearest_Ga_Å": [2.348, 2.359, 2.37]}, "charge_0": {"change_in_formation_energy_meV": [214, 0, -207], "mean_distance_from_Cl_to_its_3_nearest_Ga_Å": [2.363, 2.375, 2.386], "mean_distance_from_N_to_its_4_nearest_Ga_Å": [1.931, 1.941, 1.951]}, "(+2/+1)_between_different_centres_above_the_valence_band_eV": [1.281, 1.323, 1.365], "(+1/0)_between_different_centres_above_the_valence_band_eV": [1.856, 1.847, 1.841]}, "biaxial_strain_on_(0 0 1)": {"strain_%": [-2.0, -1.0, 0.0, 1.0, 2.0], "stress_GPa": [-7.17, -3.62, 0.0, 3.62, 7.17], "volume_change_per_unit_strain": 1.39, "band_gap_eV": [4.386, 4.293, 4.19, 4.038, 3.861], "rise_of_the_valence_top_beyond_its_mean_slope_meV": [-2, -1, 0, 41, 98], "charge_+2": {"change_in_formation_energy_meV": [622, 305, 0, -216, -394], "the_same_at_the_conduction_band_meV": [1014, 511, 0, -520, -1052], "mean_distance_from_Cl_to_its_3_nearest_Ga_Å": [2.342, 2.347, 2.351, 2.356, 2.362], "mean_distance_from_N_to_its_1_nearest_O_Å": [1.506, 1.506, 1.507, 1.507, 1.508]}, "charge_+1": {"change_in_formation_energy_meV": [360, 177, 0, -132, -243], "the_same_at_the_conduction_band_meV": [556, 280, 0, -284, -572], "mean_distance_from_N_to_its_3_nearest_Ga_Å": [1.889, 1.898, 1.908, 1.919, 1.931], "mean_distance_from_Cl_to_its_3_nearest_Ga_Å": [2.354, 2.356, 2.359, 2.363, 2.367]}, "charge_0": {"change_in_formation_energy_meV": [345, 165, 0, -152, -294], "mean_distance_from_Cl_to_its_3_nearest_Ga_Å": [2.367, 2.37, 2.375, 2.38, 2.386], "mean_distance_from_N_to_its_4_nearest_Ga_Å": [1.921, 1.931, 1.941, 1.952, 1.963]}, "(+2/+1)_between_different_centres_above_the_valence_band_eV": [1.061, 1.195, 1.323, 1.407, 1.474], "(+1/0)_between_different_centres_above_the_valence_band_eV": [1.832, 1.835, 1.847, 1.826, 1.795]}, "uniaxial_stress_along_[1 0 0]": {"strain_%": [-1.0, 0.0, 1.0], "stress_GPa": [-1.6, 0.0, 1.59], "volume_change_per_unit_strain": 0.39, "band_gap_eV": [4.221, 4.19, 4.157], "charge_+2": {"change_in_formation_energy_meV": [108, 0, -104], "the_same_at_the_conduction_band_meV": [170, 0, -170], "mean_distance_from_Cl_to_its_3_nearest_Ga_Å": [2.352, 2.351, 2.35], "mean_distance_from_N_to_its_1_nearest_O_Å": [1.507, 1.507, 1.506]}, "charge_+1": {"change_in_formation_energy_meV": [25, 0, -23], "the_same_at_the_conduction_band_meV": [56, 0, -56], "mean_distance_from_N_to_its_3_nearest_Ga_Å": [1.905, 1.908, 1.911], "mean_distance_from_Cl_to_its_3_nearest_Ga_Å": [2.361, 2.359, 2.357]}, "charge_0": {"change_in_formation_energy_meV": [40, 0, -40], "mean_distance_from_Cl_to_its_3_nearest_Ga_Å": [2.376, 2.375, 2.374], "mean_distance_from_N_to_its_4_nearest_Ga_Å": [1.939, 1.941, 1.943]}, "(+2/+1)_between_different_centres_above_the_valence_band_eV": [1.24, 1.323, 1.404], "(+1/0)_between_different_centres_above_the_valence_band_eV": [1.862, 1.847, 1.83]}}, "run_times": ["HSE06 relaxation and search for lower states of the perfect supercell, in the DFT code (170 atoms): 29 s on one H200.", "HSE06 relaxation and search for lower states, in the DFT code, 3 runs (170 atoms): 1,216 to 1,799 s each on 16 vCPUs (Intel Xeon).", "HSE06 relaxations and searches for lower states under strain of the perfect supercell, in the DFT code, 2 runs (170 atoms): 53 to 57 s each on one H200.", "HSE06 relaxations and searches for lower states under strain of the perfect supercell, in the DFT code (170 atoms): 91 s on one H100.", "HSE06 relaxations and searches for lower states under strain, in the DFT code, 3 runs (170 atoms): 201 to 231 s each on one H100.", "DD-r²SCAN relaxation and search for lower states of the perfect supercell, in the DFT code (170 atoms): 42 s on one H200.", "DD-r²SCAN relaxation and search for lower states, in the DFT code, 3 runs (170 atoms): 45 to 49 s each on one H100.", "r²SCAN relaxation and search for lower states of the perfect supercell, in the DFT code (170 atoms): 139 s on 8 vCPUs (AMD EPYC).", "r²SCAN relaxation and search for lower states, in the DFT code, 3 runs (170 atoms): 143 to 453 s each on 8 vCPUs (AMD EPYC, Intel Xeon)."]}